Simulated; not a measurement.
{"property": "ideal tensile strength", "host": "Zr", "host_structure": "hcp", "load": "tension along [0 0 0 1]", "series": ["Ideal strengths of hcp Zr", "The ideal strength of hcp crystals in tension along [0 0 0 1]"], "definition": "The crystal is stretched along [0 0 0 1], which is z, with its atoms and the other five stresses relaxed. The x axis is along [2 -1 -1 0]. The ideal strength is the first peak of the true stress against the engineering strain, along a path that keeps the cell's periodicity and the symmetry that the load leaves. It is an upper bound for a crystal with no defects, and real ones usually fail far below it.", "method": "r²SCAN, PBEsol and RPBE each relaxed the crystal and followed its own path, in VASP 6.6.1 (a patched build), in a cell of 2 atoms with 8,232 k-points and Methfessel–Paxton smearing of 0.16 eV. All values are from plane waves to 600 eV and the PAW dataset Zr_sv_GW. Stresses were corrected for the basis's Pulay stress. An optimiser of ours relaxed whatever the load's symmetry leaves free, until what was left should change the stress by about 1% or 0.02 GPa, though a point, even the peak, can be some 6% high where the crystal is about to give way. The highest point was then nudged, within that symmetry, and relaxed again more tightly. A fall of under 2% or 0.12 GPa isn't counted as a peak. The peak is the highest calculated point, so its strain can be off by half a step, and its stress can be about 2% low. The runs had no spin, and at the highest stress a start from parallel moments found no lower state. r²SCAN's path was tested near its highest stress, and further back if it was unstable there. The test took the phonons by finite displacements (Phonopy), at the 18 wavevectors of a supercell of 36 atoms with 125 k-points, and long waves in every direction from the elastic constants under that stress. It misses instabilities at other wavevectors, and any that has healed by that strain. Wavevectors are in the conventional cell's reciprocal vectors. A long wave's stiffness isn't given where a phonon at Γ is imaginary. There is no spin–orbit coupling, zero-point motion or temperature.", "known_errors": "On the cases calculated so far, the main method missed its check against published measurements, most of them taken from abstracts or at second hand: the limit in tension should be at least the strength of the best whiskers, nanowires and sheets, and was 2.4 times that at the median of 31 axes. But it was over 10% below in 5, mostly fcc metals along [1 1 0], whose measurements are themselves doubtful. Over all, the order was right in 84% of the pairs whose measurements differ by over 30%. In a sample of cases, a finer k-mesh with less smearing moved most peaks by under 1%, but several metals' by up to 7%. Where a curve pauses, the mesh can also decide whether that pause counts as the first peak, and so change the value severalfold. Single points in a second code, our DFT code, on the same structures gave most peak stresses within 2%, and all over 1 GPa within 6%. A metal's first slope is less certain than its peak. ", "doubts": ["Some of these results are doubtful; see the notes after them."], "peak_stress_GPa": {"r2SCAN": 19.6, "PBEsol": 20.5, "RPBE": 17.7}, "agreement": "The methods span 2.8 GPa, or 15% of their mean size.", "strain_at_the_peak_percent": {"r2SCAN": 42.5, "PBEsol": 42.5, "RPBE": 42.5}, "how_the_path_ends": {"r2SCAN, PBEsol and RPBE": "The stress passes through a smooth peak."}, "earlier_instability": "In r²SCAN the path becomes unstable at about 16.2% strain and 9.89 GPa, which is 51% of its highest stress, by a soft phonon at Γ. Beyond that the crystal would leave this path. It may fail there, or turn into a less symmetric form that carries more, which wasn't followed.", "peak_stress_over_modulus_under_this_load_r2SCAN": 0.149, "unstrained_crystal": {"space_group": "P6_3/mmc (194)", "conventional_cell_to_which_the_indices_refer": {"r2SCAN": {"a_ang": 3.246, "c_ang": 5.153, "gamma": 120.0}, "PBEsol": {"a_ang": 3.187, "c_ang": 5.115, "gamma": 120.0}, "RPBE": {"a_ang": 3.262, "c_ang": 5.205, "gamma": 120.0}}, "modulus_under_this_load_from_the_elastic_constants_r2SCAN_GPa": 131, "the_same_from_a_parabola_through_the_path's_first_three_points_r2SCAN_GPa": 132, "structure_r2SCAN": {"cell_ang": [[3.246, 0.0, 0.0], [-1.623, 2.811, 0.0], [0.0, 0.0, 5.153]], "atoms_ang": ["Zr 0.000 1.874 1.288", "Zr 1.623 0.937 3.864"]}}, "path_r2SCAN": {"columns": ["strain_percent", "stress_GPa", "energy_meV_per_atom", "volume_change_percent", "strain_along_x_percent", "strain_along_y_percent", "the_Zr–Zr_bond_that_stretches_most_ang"], "rows": ["0.0 | 0.0 | 0.0 | 0.0 | 0.0 | 0.0 | 3.186", "1.0 | 1.29 | 0.9 | 0.4 | -0.3 | -0.3 | 3.204", "2.5 | 3.1 | 5.7 | 1.0 | -0.7 | -0.7 | 3.23", "5.0 | 5.72 | 21.7 | 2.0 | -1.4 | -1.4 | 3.276", "7.5 | 7.74 | 45.7 | 2.7 | -2.2 | -2.2 | 3.321", "10.0 | 8.99 | 75.0 | 3.1 | -3.2 | -3.2 | 3.365", "11.2 | 9.18 | 90.6 | 3.1 | -3.7 | -3.7 | 3.387", "11.9 | 9.16 | 98.3 | 3.0 | -4.0 | -4.0 | 3.397", "12.5 | 9.13 | 106.1 | 2.9 | -4.4 | -4.4 | 3.408", "15.0 | 9.41 | 136.6 | 2.9 | -5.4 | -5.4 | 3.453", "17.5 | 10.4 | 168.6 | 3.3 | -6.2 | -6.2 | 3.5", "20.0 | 11.8 | 204.1 | 4.2 | -6.8 | -6.8 | 3.551", "22.5 | 13.3 | 244.0 | 5.4 | -7.2 | -7.2 | 3.603", "25.0 | 14.9 | 288.4 | 6.8 | -7.6 | -7.6 | 3.657", "27.5 | 16.2 | 337.1 | 8.4 | -7.8 | -7.8 | 3.712", "30.0 | 17.3 | 389.2 | 10.0 | -8.0 | -8.0 | 3.767", "32.5 | 18.1 | 444.1 | 11.6 | -8.2 | -8.2 | 3.823", "35.0 | 18.8 | 501.2 | 13.3 | -8.4 | -8.4 | 3.879", "37.5 | 19.3 | 559.7 | 15.1 | -8.5 | -8.5 | 3.936", "40.0 | 19.5 | 619.2 | 16.8 | -8.7 | -8.7 | 3.993", "42.5 | 19.6 | 679.1 | 18.6 | -8.8 | -8.8 | 4.05", "45.0 | 19.5 | 738.7 | 20.3 | -8.9 | -8.9 | 4.107", "47.5 | 19.3 | 797.7 | 22.1 | -9.0 | -9.0 | 4.165", "50.0 | 19.0 | 855.7 | 23.9 | -9.1 | -9.1 | 4.223"]}, "tests_of_stability_r2SCAN": {"columns": ["strain_percent", "lowest_phonon", "stiffness_of_the_softest_long_wave_GPa"], "rows": ["11.9 | 1.30 THz at q = (0, 0, 0.5) | 10.0", "15.0 | 1.04 THz at q = (0, 0, 0.5) | 9.2", "17.5 | 1.16i THz at Γ | –", "20.0 | 1.19i THz at Γ | –", "35.0 | 0.71i THz at q = (0, 0.333, 0) | -13.1"]}, "path_PBEsol_strain_percent_and_stress_GPa": "0.0 0.0; 1.0 1.2; 2.5 2.81; 5.0 4.88; 7.5 6.07; 10.0 6.34; 12.5 6.84; 15.0 8.13; 17.5 9.99; 20.0 12.0; 22.5 13.9; 25.0 15.5; 27.5 17.0; 30.0 18.2; 32.5 19.1; 35.0 19.7; 37.5 20.2; 40.0 20.4; 42.5 20.5; 45.0 20.4; 47.5 20.2; 50.0 19.8", "path_RPBE_strain_percent_and_stress_GPa": "0.0 0.0; 1.0 1.18; 2.5 2.81; 5.0 5.1; 7.5 6.7; 10.0 7.43; 11.2 7.48; 12.5 7.61; 15.0 8.38; 17.5 9.62; 20.0 11.0; 22.5 12.5; 25.0 13.8; 27.5 15.0; 30.0 15.9; 32.5 16.6; 35.0 17.2; 37.5 17.5; 40.0 17.7; 42.5 17.7; 45.0 17.6; 47.5 17.4; 50.0 17.1", "at_the_highest_stress_r2SCAN": {"space_group": "P6_3/mmc (194)", "stresses_xx_yy_zz_yz_xz_xy_GPa_tension_positive": [0.0, 0.0, 19.6, 0.0, 0.0, 0.0], "bonds_in_the_cell_with_their_lengths_unstrained_and_here_ang": ["6 Zr–Zr: 3.19 to 4.05", "6 Zr–Zr: 3.25 to 2.96"], "structure": {"cell_ang": [[2.961, 0.0, 0.0], [-1.481, 2.565, 0.0], [0.0, 0.0, 7.342]], "atoms_ang": ["Zr 0.000 1.710 1.836", "Zr 1.481 0.855 5.507"]}}, "notes_on_the_results": {"doubts": ["In r²SCAN the structure changes abruptly, or the stress dips, just past 11.2% strain and 9.18 GPa, so its highest stress may be another form's."]}, "run_times": ["r²SCAN relaxation of the crystal, in VASP (2 atoms): 543 s on 16 vCPUs (AMD EPYC).", "r²SCAN relaxations along the path, in VASP, 2 runs (2 atoms): 719 to 1,204 s each on 16 vCPUs (AMD EPYC).", "r²SCAN single point at the peak, and a trial of moments, in VASP (2 atoms): 326 s on 16 vCPUs (AMD EPYC).", "r²SCAN phonons and stiffness of the unstrained crystal, in VASP (36 atoms): 6,465 s on 32 vCPUs (AMD EPYC).", "r²SCAN phonons and stiffness of the strained crystal, in VASP, 5 runs (36 atoms): 3,773 to 5,759 s each on 32 vCPUs (AMD EPYC, Intel Xeon).", "PBEsol relaxation of the crystal, in VASP (2 atoms): 96 s on 16 vCPUs (Intel Xeon).", "PBEsol relaxations along the path, in VASP (2 atoms): 667 s on 16 vCPUs (Intel Xeon).", "RPBE relaxation of the crystal, in VASP (2 atoms): 95 s on 16 vCPUs (AMD EPYC).", "RPBE relaxations along the path, in VASP (2 atoms): 828 s on 16 vCPUs (AMD EPYC)."]}